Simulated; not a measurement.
{"property": "how strain changes a point defect's energies", "host": "germanium", "formula": "Ge", "defect": "an interstitial Ti", "symbol": "Ti_i", "method": "Plane-wave PAW DFT, in a supercell of 256 sites with one k-point away from Γ, Gaussian smearing of 0.01 eV and no symmetry, at 0 K and without vibrations, dispersion or spin–orbit coupling. Each charge starts from its own lowest site, structure and spin, which a search of many sites, rebonded shapes and random moves had found in r²SCAN and HSE06, without strain. HSE06 relaxed the atoms to 0.005 eV/Å without strain, and to 0.01 at each strain of the series. DD-r²SCAN and r²SCAN each moved the atoms again, without strain. Each method has its own lattice and elastic constants, and its cutoff's middle is 390 eV in HSE06, 450 eV in DD-r²SCAN and 450 eV in r²SCAN. DD-r²SCAN is a dielectric-dependent global hybrid on r²SCAN, whose 5.8% of exact exchange is the inverse of r²SCAN's optical permittivity. Each relaxed cell was searched for lower electronic states, with an open shell's net spin held. A strained one starts from the unstrained structure and magnetic order, so another form may come lower under strain. Dipoles come from the stress less the perfect supercell's, averaged over the defect's own symmetry. Charged formation energies have Kumagai and Oba's correction, with r²SCAN's static permittivity and its slope in the strain. Their dipoles take the band edge's own slope, in place of the program's estimated offset.", "known_error": "Against measurements, and as a share of their mean size, HSE06 missed the volumes of 12 dopants in Si, Ge, GaAs and diamond by 20% on average, the pressure shifts of 16 levels in Si, Ge, GaAs and InP by 19%, and the traceless dipoles of 6 defects in Si and diamond by 26%, with every clear sign right. Most of those levels' shifts are largely the band's own. No other host was checked, and so no oxide or nitride.", "definitions": "Strain and stress are positive in tension. The conventional cell's a lies along x and its b in the plane of x and y, and tensors are listed as xx, yy, zz, yz, xz and xy. The elastic dipole is minus the formation energy's slope in the strain, with the atoms' chemical potentials fixed. The relaxation volume is that energy's slope in the pressure, where 1 Å³ is 6.24 meV/GPa. It's the crystal's change of volume at a fixed number of sites. An atom's listed neighbours are only its nearest, and may leave out bonds that are over about a tenth longer. A charged defect's values depend on where its electrons go, and have the Fermi level tied to the valence band's top unless they name the conduction band. Where a strain splits either edge, dipoles and slopes take its mean, while the series takes the highest valence state and the lowest conduction one. Germanium's gap and conduction edge are taken at L, as in the real crystal, though a method can put Γ lower. Under biaxial strain the crystal is a film on the named plane with a free face, and under uniaxial stress a bar along the named direction with free sides, both by linear elasticity. Slopes are for the printed orientation under each equivalent plane or direction. The series takes at each sign the one that lowers the energy most, as if the defect could turn. Each charge is oriented and turned by itself, so the difference of two charges' printed slopes needn't be a level's.", "notes": ["In this host relaxation volumes, and the slopes that follow from them, depend on the supercell's size. In r²SCAN a larger supercell changed 9 of 13 tested states' relaxation volumes in this host by 12 to 36%."], "host_crystal": {"space_group": "Fd-3m", "a_b_c_Å": {"HSE06": [5.686, 5.686, 5.686], "DD-r²SCAN": [5.667, 5.667, 5.667], "r²SCAN": [5.676, 5.676, 5.676]}, "volume_per_atom_Å3": {"HSE06": 22.98, "DD-r²SCAN": 22.75, "r²SCAN": 22.86}, "bulk_modulus_GPa": {"HSE06": 72, "DD-r²SCAN": 74, "r²SCAN": 72}, "elastic_constants_in_HSE06_GPa": {"C11": 128, "C12": 44, "C44": 68}, "band_gap_eV": {"HSE06": 0.74, "DD-r²SCAN": 0.67, "r²SCAN": 0.43}, "gap_under_pressure_meV_per_GPa": {"HSE06": 50.6, "DD-r²SCAN": 48.3, "r²SCAN": 46.5}, "dipole_to_add_per_unit_charge_for_the_conduction_band_in_HSE06_eV": [3.7, 3.7, 3.7, 0.0, 0.0, 0.0]}, "states": [{"charge": 2, "net_spin_μB": 2, "structure_in_HSE06": {"point_group_within_0.04_Å": "3m", "in_words": "One Ti lies between the sites, with 4 Ge at 2.59 to 2.62 Å and 6 Ge at 2.86 to 2.94 Å. The largest moments, in μB, are 1.38 on Ti.", "nearest_atoms_Å": ["Ti 0.00 0.00 0.00", "Ge -1.52 -1.52 1.44", "Ge 1.44 -1.52 -1.52", "Ge -1.52 1.44 -1.52", "Ge 1.51 1.51 1.51", "Ge 0.00 0.00 2.86", "Ge 2.86 0.00 0.00", "Ge 0.00 2.86 0.00", "Ge -0.02 -0.02 -2.94", "Ge -2.94 -0.02 -0.02", "Ge -0.02 -2.94 -0.02"]}, "Bader_charges_and_volumes_in_HSE06": "Ti +1.19 e and 12.4 Å³", "elastic_dipole_eV": {"HSE06": [7.4, 7.4, 7.4, 0.2, 0.2, 0.2], "DD-r²SCAN": [7.8, 7.8, 7.8, 0.2, 0.2, 0.2], "r²SCAN": [7.7, 7.7, 7.7, 0.2, 0.2, 0.2]}, "relaxation_volume_Å3": {"HSE06": 16.5, "DD-r²SCAN": 16.9, "r²SCAN": 17.1}, "relaxation_volume_with_the_Fermi_level_at_the_conduction_band_Å3": {"HSE06": 32.7, "DD-r²SCAN": 32.4, "r²SCAN": 32.0}, "slopes_of_the_formation_energy": {"meV_per_%_of_biaxial_strain": {"(0 0 1), (0 1 0), (1 0 0)": {"HSE06": -97, "DD-r²SCAN": -102, "r²SCAN": -100}}, "meV_per_%_of_strain_under_uniaxial_stress": {"[1 1 0], [0 1 1], [1 0 1]": {"HSE06": -49, "DD-r²SCAN": -52, "r²SCAN": -51}, "[1 -1 0], [1 0 -1], [0 1 -1]": {"HSE06": -45, "DD-r²SCAN": -48, "r²SCAN": -47}}}}, {"charge": 1, "net_spin_μB": 3, "structure_in_HSE06": {"point_group_within_0.04_Å": "-43m", "in_words": "One Ti lies between the sites, with 4 Ge at 2.58 Å and 6 Ge at 2.90 Å. The largest moments, in μB, are 1.72 on Ti, 0.10 on Ge, 0.10 on Ge and 0.10 on Ge.", "nearest_atoms_Å": ["Ti 0.00 0.00 0.00", "Ge -1.49 1.49 1.49", "Ge 1.49 -1.49 1.49", "Ge -1.49 -1.49 -1.49", "Ge 1.49 1.49 -1.49", "Ge -2.90 0.00 0.00", "Ge 0.00 -2.90 0.00", "Ge 0.00 0.00 2.90", "Ge 2.90 0.00 0.00", "Ge 0.00 2.90 0.00", "Ge 0.00 0.00 -2.90"]}, "Bader_charges_and_volumes_in_HSE06": "Ti +1.04 e and 13.0 Å³", "elastic_dipole_eV": {"HSE06": [5.9, 5.9, 5.9, 0.0, 0.0, 0.0], "DD-r²SCAN": [6.4, 6.4, 6.4, 0.0, 0.0, 0.0], "r²SCAN": [6.5, 6.5, 6.5, 0.0, 0.0, 0.0]}, "relaxation_volume_Å3": {"HSE06": 13.0, "DD-r²SCAN": 14.0, "r²SCAN": 14.4}, "relaxation_volume_with_the_Fermi_level_at_the_conduction_band_Å3": {"HSE06": 21.1, "DD-r²SCAN": 21.7, "r²SCAN": 21.9}, "slopes_of_the_formation_energy": {"meV_per_%_of_biaxial_strain": {"(0 0 1), (0 1 0), (1 0 0)": {"HSE06": -77, "DD-r²SCAN": -84, "r²SCAN": -84}}, "meV_per_%_of_strain_under_uniaxial_stress": {"[1 1 0], [1 -1 0], [1 0 -1], [0 1 1], [1 0 1], [0 1 -1]": {"HSE06": -37, "DD-r²SCAN": -41, "r²SCAN": -41}}}}], "levels": [{"transition": "(+2/+1)", "notes": ["In r²SCAN it lies outside the gap."], "above_the_valence_band_eV": {"HSE06": 0.17, "DD-r²SCAN": 0.06, "r²SCAN": -0.04}, "growth_of_its_distance_from_the_valence_band_meV_per_GPa": {"HSE06": -22, "DD-r²SCAN": -18, "r²SCAN": -17}, "growth_of_its_distance_from_the_conduction_band_meV_per_GPa": {"HSE06": 72, "DD-r²SCAN": 67, "r²SCAN": 63}}], "agreement_of_the_methods": "Each of the defect's volumes and slopes has 3 methods. Of the 11 that aren't close to zero, they agree on every sign, and their range is a median 5% of the largest size. They agree on the order of the charges' volumes.", "series_in_HSE06": {"hydrostatic_pressure": {"volume_change_%": [-1.5, 0.0, 1.5], "pressure_GPa": [1.13, 0.0, -1.04], "band_gap_eV": [0.796, 0.74, 0.686], "charge_+2": {"change_in_formation_energy_meV": [112, 0, -106], "the_same_at_the_conduction_band_meV": [223, 0, -215], "mean_distance_from_Ti_to_its_7_nearest_Ge_Å": [2.697, 2.709, 2.721]}, "charge_+1": {"change_in_formation_energy_meV": [89, 0, -85], "the_same_at_the_conduction_band_meV": [145, 0, -140], "mean_distance_from_Ti_to_its_4_nearest_Ge_Å": [2.571, 2.58, 2.589]}, "(+2/+1)_above_the_valence_band_eV": [0.144, 0.167, 0.188]}, "biaxial_strain_on_(0 0 1)_unless_another_is_named": {"strain_%": [-2.0, -1.0, 0.0, 1.0, 2.0], "stress_GPa": [-3.05, -1.47, 0.0, 1.36, 2.62], "volume_change_per_unit_strain": 1.3, "band_gap_eV": [0.715, 0.735, 0.74, 0.598, 0.45], "rise_of_the_valence_top_beyond_its_mean_slope_meV": [101, 48, 0, 91, 179], "what_spin–orbit_coupling_would_add_to_that_rise_meV": [1, 0, 0, -35, -54], "charge_+2": {"change_in_formation_energy_meV": [396, 192, 0, 88, 171], "the_same_at_the_conduction_band_meV": [345, 181, 0, -197, -410], "mean_distance_from_Ti_to_its_7_nearest_Ge_Å": [2.689, 2.699, 2.709, 2.72, 2.731]}, "charge_+1": {"change_in_formation_energy_meV": [259, 126, 0, 16, 32], "the_same_at_the_conduction_band_meV": [234, 120, 0, -126, -258], "mean_distance_from_Ti_to_its_4_nearest_Ge_Å": [2.564, 2.572, 2.58, 2.588, 2.596]}, "(+2/+1)_above_the_valence_band_eV": [0.03, 0.1, 0.167, 0.095, 0.028]}, "uniaxial_stress_along_[1 1 0]_unless_another_is_named": {"strain_%": [-1.0, 0.0, 1.0], "stress_GPa": [-1.42, 0.0, 1.35], "volume_change_per_unit_strain": 0.64, "band_gap_eV": [0.639, 0.74, 0.616], "rise_of_the_valence_top_beyond_its_mean_slope_meV": [68, 0, 44], "what_spin–orbit_coupling_would_add_to_that_rise_meV": [-27, 0, -12], "charge_+2": {"direction": ["[1 -1 0]", null, "[1 1 0]"], "change_in_formation_energy_meV": [181, 0, 38], "the_same_at_the_conduction_band_meV": [-22, 0, -210], "mean_distance_from_Ti_to_its_7_nearest_Ge_Å": [2.703, 2.709, 2.713]}, "charge_+1": {"change_in_formation_energy_meV": [104, 0, 6], "the_same_at_the_conduction_band_meV": [3, 0, -119], "mean_distance_from_Ti_to_its_4_nearest_Ge_Å": [2.576, 2.58, 2.584]}, "(+2/+1)_above_the_valence_band_eV": [0.091, 0.167, 0.134]}}, "run_times": ["HSE06 relaxation and search for lower states of the perfect supercell, in the DFT code (256 atoms): 84 s on one H200.", "HSE06 relaxation and search for lower states, in the DFT code, 2 runs (257 atoms): 100 to 236 s each on one H200.", "HSE06 relaxations and searches for lower states under strain of the perfect supercell, in the DFT code, 4 runs (256 atoms): 146 to 266 s each on one H200.", "HSE06 relaxations and searches for lower states under strain, in the DFT code, 2 runs (257 atoms): 685 to 1,610 s each on one H200.", "DD-r²SCAN relaxation and search for lower states of the perfect supercell, in the DFT code (256 atoms): 108 s on one H200.", "DD-r²SCAN relaxation and search for lower states, in the DFT code (257 atoms): 277 s on one H100.", "DD-r²SCAN relaxation and search for lower states, in the DFT code (257 atoms): 109 s on one H200.", "r²SCAN relaxation and search for lower states of the perfect supercell, in the DFT code (256 atoms): 252 s on 32 vCPUs (AMD EPYC).", "r²SCAN relaxation and search for lower states, in the DFT code, 2 runs (257 atoms): 617 to 1,806 s each on 32 vCPUs (AMD EPYC)."]}